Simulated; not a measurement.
{"property": "wetting of a surface by a metal: the energies of its first pseudomorphic layers", "metal": "Pt", "substrate": "Rh(100)", "series": ["Whole layers on Rh(100), by the metal", "Whole layers of Pt, by the substrate"], "slab": "The slab was cut from the bulk crystal, and its lowest 2 atoms are held. Its cell has 9 atoms.", "method": "Plane-wave PAW DFT, with a dipole correction, a 18×18 k-mesh shifted off Γ and 0.15 eV of Gaussian smearing, from which the energies are extrapolated to none. r²SCAN+rVV10 (cutoff 570 eV) chose the structures. PBEsol (420 eV), rev-vdW-DF2 (420 eV) and RPBE (420 eV) relaxed those again wherever they give a value, with no wider search. Each of these has its own lattice constant. In the DFT code each final energy had a search for lower electronic states with collinear spins, which doesn't try every magnetic order. There is no spin–orbit, zero-point or thermal term, and no vibrations were calculated. The free atom is in each method's lowest state, which needn't be the real atom's.", "search": "Each layer has one atom in the face's smallest cell. It was relaxed from each deep hollow of the best stack so far. Each method then relaxed the best again from a shifted start with no symmetry, while the other places may be saddles. The buried layer began as the first, with its atom and the substrate's top one swapped. The face's smallest cell allows nothing with a longer period, such as a slightly denser or looser layer, a dislocation, a ripple, or an alloy or antiferromagnetic order within a layer, any of which could lie lower. The clean face is unreconstructed too, which favours wetting where the real one reconstructs.", "definitions": "A layer's energy is the best stack's with it less the best without it, for each atom, over the unstrained bulk metal. If the first is negative, a whole layer is lower than large islands on this bare surface, so the metal wets it in equilibrium. If it's positive, this pseudomorphic layer alone doesn't wet.", "known_errors": "This method missed our own mark against measurements. In r²SCAN+rVV10 the first layer's sign gave the observed growth in 29 of 35 pairs, and wrongly said 'wets' in 1 and 'does not wet' in 5, while guessing that metals alone are wetted gets 29. Most of the latter misses are cobalt's. Real growth needn't be in equilibrium, and no nitride or carbide was among those pairs. On twelve of their own faces, metals' layers, which should be zero, were within 0.04 eV of it (about 1% of their cohesive energies). The smallest cell can hold a layer that isn't stable. Growing a stack layer by layer can miss a lower one. ", "doubts": ["Some of these results are doubtful; see the notes after them."], "layers'_energies_over_the_bulk_metal_eV": {"layer 1": {"r²SCAN+rVV10": -0.38, "PBEsol": -0.38, "rev-vdW-DF2": -0.37, "RPBE": -0.36}, "layer 2": {"r²SCAN+rVV10": 0.07, "PBEsol": 0.06, "rev-vdW-DF2": 0.06, "RPBE": 0.06}, "layer 3": {"r²SCAN+rVV10": 0.07, "PBEsol": 0.07, "rev-vdW-DF2": 0.07, "RPBE": 0.06}}, "agreement_on_the_sign": {"layer 1": "all 4 methods agree", "layer 2": "all 4 methods agree", "layer 3": "all 4 methods agree"}, "first_layer's_change_of_the_surface_energy_J_per_m2": {"r²SCAN+rVV10": -0.85, "PBEsol": -0.85, "rev-vdW-DF2": -0.81, "RPBE": -0.77}, "first_layer's_binding_against_free_atoms_eV": {"r²SCAN+rVV10": 6.49, "PBEsol": 6.79, "rev-vdW-DF2": 6.27, "RPBE": 5.18}, "first_layer_buried_under_the_substrate's_top_layer_over_lying_on_it_eV": {"r²SCAN+rVV10": 0.39, "PBEsol": 0.41, "rev-vdW-DF2": 0.4, "RPBE": 0.38}, "free_atom's_unpaired_electrons": {"r²SCAN+rVV10": 2.0, "PBEsol": 2.0, "rev-vdW-DF2": 2.0, "RPBE": 2.0}, "bulk_metal_cohesive_energy_eV": {"r²SCAN+rVV10": 6.11, "PBEsol": 6.41, "rev-vdW-DF2": 5.9, "RPBE": 4.83}, "in_r²SCAN+rVV10": {"surface_cell_ang": [[2.679, 0.0], [0.0, 2.679]], "bulk_metal": "fcc, with a = 3.926 Å", "principal_strains_of_the_layers_percent": {"against its own fcc (100)": [-3.5, -3.5]}, "clean_slab": {"work_function_eV": 5.19}, "with 1 layer": {"neighbours_beneath_from_the_first_layer_up": ["4 Rh at 2.70 Å, and straight above Rh at a depth of 3.79 Å"], "bader_charges_from_the_first_layer_up_e": [-0.16], "Hirshfeld_moments_from_the_first_layer_up_muB": [0.0], "top_layer's_d_band_centre_within_-10_to_8_eV_of_the_Fermi_level_eV": -2.56, "work_function_eV": 5.67, "atoms_ang": ["Rh 0.000 0.000 2.000", "Rh 1.339 1.339 3.894", "Rh 0.000 0.000 5.778", "Rh 1.339 1.339 7.688", "Rh 0.000 0.000 9.576", "Rh 1.339 1.339 11.462", "Rh 0.000 0.000 13.359", "Rh 1.339 1.339 15.267", "Rh 0.000 0.000 17.131", "Pt 1.339 1.339 19.061"]}, "with 2 layers": {"neighbours_beneath_from_the_first_layer_up": ["4 Rh at 2.73 Å, and straight above Rh at a depth of 3.84 Å", "4 Pt at 2.78 Å, and straight above Rh at a depth of 4.00 Å"], "bader_charges_from_the_first_layer_up_e": [-0.06, -0.06], "Hirshfeld_moments_from_the_first_layer_up_muB": [0.0, 0.0], "top_layer's_d_band_centre_within_-10_to_8_eV_of_the_Fermi_level_eV": -2.35, "work_function_eV": 5.83, "atoms_ang": ["Rh 0.000 0.000 2.000", "Rh 1.339 1.339 3.894", "Rh 0.000 0.000 5.779", "Rh 1.339 1.339 7.688", "Rh 0.000 0.000 9.577", "Rh 1.339 1.339 11.464", "Rh -0.001 -0.001 13.362", "Rh 1.338 1.338 15.264", "Rh -0.001 -0.001 17.135", "Pt 1.338 1.338 19.099", "Pt 2.677 2.677 21.135"]}, "with 3 layers": {"neighbours_beneath_from_the_first_layer_up": ["1 Rh at 2.73 Å and 3 Rh at 2.74 Å, and straight above Rh at a depth of 3.84 Å", "4 Pt at 2.81 Å, and straight above Rh at a depth of 4.05 Å", "1 Pt at 2.77 Å and 3 Pt at 2.78 Å, and straight above Pt at a depth of 4.10 Å"], "bader_charges_from_the_first_layer_up_e": [-0.1, 0.03, -0.05], "Hirshfeld_moments_from_the_first_layer_up_muB": [0.0, 0.0, 0.0], "top_layer's_d_band_centre_within_-10_to_8_eV_of_the_Fermi_level_eV": -2.34, "work_function_eV": 5.89, "atoms_ang": ["Rh 0.000 0.000 2.000", "Rh 1.339 1.339 3.894", "Rh 0.001 0.001 5.779", "Rh 1.341 1.341 7.688", "Rh 0.002 0.002 9.578", "Rh 1.342 1.342 11.466", "Rh 0.002 0.002 13.364", "Rh 1.342 1.342 15.266", "Rh 0.003 0.003 17.134", "Pt 1.343 1.343 19.108", "Pt 2.684 2.684 21.180", "Pt 4.024 4.024 23.208"]}, "with the buried layer": {"top_atoms_ang": ["Rh 0.000 0.000 13.366", "Rh 1.339 1.339 15.242", "Pt 0.000 0.000 17.232", "Rh 1.339 1.339 19.173"]}}, "notes_on_the_results": {"doubts": ["The program questioned the state or energy of the free atom in PBEsol (fractionally_occupied_shell) and the free atom in rev-vdW-DF2 (fractionally_occupied_shell)."]}, "run_times": ["r²SCAN+rVV10 relaxation of a bulk metal in the DFT code, 2 runs (1 atoms): 9 to 10 s each on 8 vCPUs (AMD EPYC).", "r²SCAN+rVV10 relaxation of a clean slab (9 atoms): 173 s on 16 vCPUs (AMD EPYC).", "r²SCAN+rVV10 relaxation of whole layers, with the search for lower states, in the DFT code, 4 runs (10 to 12 atoms): 201 to 577 s each on 8 vCPUs (AMD EPYC).", "r²SCAN+rVV10 relaxation of whole layers from a shifted start, with no symmetry, in the DFT code, 8 runs (10 to 12 atoms): 93 to 255 s each on 8 vCPUs (AMD EPYC, Intel Xeon).", "PBEsol relaxation of a bulk metal in the DFT code, 2 runs (1 atoms): 7 to 8 s each on 8 vCPUs (AMD EPYC).", "PBEsol relaxation of a clean slab (9 atoms): 12 s on 16 vCPUs (AMD EPYC).", "PBEsol relaxation of whole layers, with the search for lower states, in the DFT code, 4 runs (10 to 12 atoms): 52 to 89 s each on 8 vCPUs (AMD EPYC, Intel Xeon).", "PBEsol relaxation of whole layers from a shifted start, with no symmetry, in the DFT code, 4 runs (10 to 12 atoms): 39 to 55 s each on 8 vCPUs (AMD EPYC).", "rev-vdW-DF2 relaxation of a bulk metal in the DFT code, 2 runs (1 atoms): 8 to 9 s each on 8 vCPUs (AMD EPYC).", "rev-vdW-DF2 relaxation of a clean slab (9 atoms): 9 s on 16 vCPUs (AMD EPYC).", "rev-vdW-DF2 relaxation of whole layers, with the search for lower states, in the DFT code, 4 runs (10 to 12 atoms): 58 to 156 s each on 8 vCPUs (AMD EPYC).", "rev-vdW-DF2 relaxation of whole layers from a shifted start, with no symmetry, in the DFT code, 4 runs (10 to 12 atoms): 42 to 63 s each on 8 vCPUs (AMD EPYC).", "RPBE relaxation of a bulk metal in the DFT code, 2 runs (1 atoms): 8 s each on 8 vCPUs (AMD EPYC).", "RPBE relaxation of a clean slab (9 atoms): 9 s on 16 vCPUs (AMD EPYC).", "RPBE relaxation of whole layers, with the search for lower states, in the DFT code, 4 runs (10 to 12 atoms): 46 to 153 s each on 8 vCPUs (AMD EPYC).", "RPBE relaxation of whole layers from a shifted start, with no symmetry, in the DFT code, 4 runs (10 to 12 atoms): 54 to 72 s each on 8 vCPUs (AMD EPYC).", "r²SCAN+rVV10 single point of a clean slab, with the search for lower states, in the DFT code (9 atoms): 167 s on 16 vCPUs (AMD EPYC).", "r²SCAN+rVV10 states of a free atom in the DFT code (1 atoms): 323 s on 8 vCPUs (AMD EPYC).", "PBEsol single point of a clean slab, with the search for lower states, in the DFT code (9 atoms): 62 s on 16 vCPUs (AMD EPYC).", "PBEsol states of a free atom in the DFT code (1 atoms): 16 s on 8 vCPUs (AMD EPYC).", "rev-vdW-DF2 single point of a clean slab, with the search for lower states, in the DFT code (9 atoms): 45 s on 16 vCPUs (AMD EPYC).", "rev-vdW-DF2 states of a free atom in the DFT code (1 atoms): 41 s on 8 vCPUs (AMD EPYC).", "RPBE single point of a clean slab, with the search for lower states, in the DFT code (9 atoms): 43 s on 16 vCPUs (AMD EPYC).", "RPBE states of a free atom in the DFT code (1 atoms): 24 s on 8 vCPUs (AMD EPYC)."]}